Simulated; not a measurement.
{"series": "Local modes of Si_Hf–H_i in polar orthorhombic HfO₂, by charge", "what_changes": "the charge", "about": "These values are gathered from the members' own records, and the series may have further members that aren't given here. A pair of members is compared in the methods that have both. The methods disagree on it if two put it in opposite orders, each by more than any stated margin, and it's otherwise too close to tell if one is within that margin. Signs are counted likewise. A percentage is null where the mean size is within the margin. Agreement between methods doesn't show that they're right.", "quantities": [{"quantity": "the harmonic wavenumber of the highest local vibrational mode of the defect's light atoms and their neighbours, in cm⁻¹", "methods_and_checks": ["Plane-wave PAW DFT in VASP, by finite displacements, in cells of 64 to 224 sites. Each method relaxes the defect itself, on one fixed lattice. A mode counts as local only outside the host's phonon bands, so a defect with none may still vibrate faster than one whose mode lies in a gap between them. Another method's value is for the mode that is highest in r²SCAN, though it may not be that method's own highest. It's r²SCAN's value times their ratio, which may be from a smaller cell or fewer k-points. A small v is a vacancy. For modes of H, r²SCAN passed a check against 43 measured lines, mostly stretches, in Si, Ge, III–V and II–VI compounds and oxides. Taking the anharmonic fundamental where one is given, it was 3.3% off on average and 12% at worst, and its changes between defects in one host were 15% off, with the right sign in all 61 that were over 3%. Ten of those stretches have only a harmonic value, which was 5% too high on average. With the same anharmonic shifts, HSE06 was about 4% off (mostly too high), PBEsol 6% (mostly too low) and RPBE 3%."], "members": [{"member": "-1", "note": "In r²SCAN it lies 249% above the host's phonon bands. The light atom with the largest share is H (97%), which is nearest to Si at 1.40 Å.", "r²SCAN": 2742.0, "HSE06": 2736.0, "PBEsol": 2597.0, "RPBE": 2706.0}, {"member": "+1", "note": "In r²SCAN it lies 338% above the host's phonon bands. The light atom with the largest share is H (94%), which is nearest to O at 0.98 Å and Hf at 2.48 Å.", "r²SCAN": 3446.0, "HSE06": 3557.0, "PBEsol": 3156.0, "RPBE": 3262.0}], "agreement": {"margin": 10.0, "all methods": {"on_each_member's_sign": {"agree": 2, "disagree": 0}, "on_each_pair's_order": {"agree": 1, "disagree": 0}}, "HSE06 against r²SCAN": {"on_each_member's_sign": {"agree": 2, "disagree": 0}, "on_each_pair's_order": {"agree": 1, "disagree": 0}, "mean_difference": 52.5, "mean_absolute_difference_as_percent_of_the_mean_size": 1.9, "mean_absolute_difference_in_changes_between_members_as_percent_of_their_mean_size": 16.6}, "PBEsol against r²SCAN": {"on_each_member's_sign": {"agree": 2, "disagree": 0}, "on_each_pair's_order": {"agree": 1, "disagree": 0}, "mean_difference": -218.0, "mean_absolute_difference_as_percent_of_the_mean_size": 7.0, "mean_absolute_difference_in_changes_between_members_as_percent_of_their_mean_size": 20.6}, "RPBE against r²SCAN": {"on_each_member's_sign": {"agree": 2, "disagree": 0}, "on_each_pair's_order": {"agree": 1, "disagree": 0}, "mean_difference": -110.0, "mean_absolute_difference_as_percent_of_the_mean_size": 3.6, "mean_absolute_difference_in_changes_between_members_as_percent_of_their_mean_size": 21.0}}}]}